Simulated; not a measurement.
{"material": "P6/mmm YSi₂(10-10) on Cmce Bi₂TeO₆(111)", "family": "metals on semiconductors and insulators", "design": {"substrate": "Bi2TeO6", "film": "YSi2 P6/mmm", "fit": 1}, "method": "One abrupt interface between two stoichiometric slabs in vacuum, at 0 K, with the film strained to the substrate. Indices are on the axes of each space group's standard setting. Each crystal was relaxed beforehand in r²SCAN+rVV10 in VASP. The learned potential PET-MAD ranked its faces and endings, and with D3 chose the arrangement, and but for magnetic metals and some other magnets set the film's thinning and inner displacements and each slab's far face, which DFT holds as they are. r²SCAN+rVV10 in our DFT code (PAW, 480 eV, dipole correction) relaxed up to 6 Å on each side of the interface, and the same atoms of each slab alone, for up to three pairs of endings. The values are those of the pair with the highest work of separation less the cost of its two cuts, which is the potential's less what the bare slabs gain in DFT. Band edges are those of the unstrained bulk crystals in HSE06, plus any spin–orbit shift from r²SCAN in VASP, lined up by the atoms' potentials in each slab's middle, and followed to the interface along any field there.", "check_against_measurements": {"summary": "The barriers were compared with published measurements on 249 pairs, whatever face was measured and with a pair's two barriers related by its measured gap, and were 0.45 eV off for electrons and 0.53 for holes (root mean square), with the largest misses on wide gaps. Their differences between two substrates under one metal beat predicting none, though for electrons only narrowly without the gaps of over 5 eV, but those between two metals on one substrate didn't: they were 0.44 eV off against 0.38, though 70% of those measured at 0.2 eV or more had the right sign. The works were compared with those of 62 pairs, mostly from liquid drops on ceramics or glass and then raised by 28% (the median by which the solid metals' calculated surface energies exceed their liquids' measured surface tensions), and were 0.76 J/m² too high on average, most of all on nitrides, SiC and diamond, and their differences were worse than predicting none (1.04 against 0.54 J/m²). The dipole is unchecked. Where two metals' barriers were calculated to differ by 0.65 eV or more, the measured difference was typically a third of that, so a ranking of metals is the calculation's, and may not hold in real contacts. The 25 electron barriers that were calculated at 0.6 eV or less, with 1.5 eV or more for holes, were 0.5 eV too low on average. About a fifth of the library was added after this comparison: most of its magnets, ordered alloys and semimetals, every crystal of over 24 atoms, and those with Pr, Nd or a noble gas. Eleven electron barriers with those metals, seven of them Cr's, were then 0.77 eV off, or 0.43 without Cr on BN, which was 2.2 eV too low. Three more were stopped unfinished.", "properties": {"electron barrier": {"bar": "missed, with an error in a change of substrate of 0.63 eV, against a bar of 0.40 and 1.31 for predicting no change", "least_change_taken_as_resolved": "0.65 eV"}, "hole barrier": {"bar": "missed, with an error in a change of substrate of 0.80 eV, against a bar of 0.40 and 1.71 for predicting no change", "least_change_taken_as_resolved": "0.8 eV"}}, "failed": {"a barrier's change between two metals on one substrate": "an error of 0.44 eV, against a bar of 0.40 and 0.38 for predicting no change", "work of separation": "an error in a change of 1.04 J/m², against a bar of 0.45 and 0.54 for predicting no change"}}, "known_limit": "Against measurements of liquid metals on crystals with a gap, this method's works of separation did worse than predicting no change. They are those of ideal, clean faces, and can be many times the measured ones, above all on diamond, SiC and nitrides. Our DFT code often warns that a k-mesh, which is shifted off Γ, lacks the crystal's symmetry. For 107 bulk crystals with that warning, the HSE06 gaps were within 0.1 eV of VASP's. Its effect on the slabs is untested.", "warnings": ["Nothing tests how far the two crystals would react in time, or whether this interface could be grown. Other faces, endings or oxygen contents can give very different values."], "caution": "Some of these results are doubtful; see the notes after them.", "substrate": {"formula": "Bi2TeO6", "space_group": "Cmce", "lattice_lengths_A": [5.362, 16.491, 5.373], "face": "(111)", "cells_in_the_ending": 1, "outer_planes_before_relaxing": "O, Bi₂ at 0.5 Å, O₃ at 0.9 Å, Te₂O₄ at 1.8 Å (the cut goes through a plane of O₂, and leaves it partly filled, with O)", "on_the_relaxed_bare_face": "each element's outermost atom lies at a depth of 0.0 Å for O, 0.1 Å for Bi and 1.5 Å for Te", "hse06_gap_eV": 2.97, "r2scan_rvv10_gap_without_spin_orbit_coupling_eV": 2.15, "spin_orbit_coupling_included": true, "bare_ionisation_energy_eV": 6.67, "bare_electron_affinity_eV": 3.7}, "film": {"formula": "YSi2", "space_group": "P6/mmm", "lattice_lengths_A": [4.067, 4.067, 3.975], "face": "(10-10)", "cells_in_the_ending": 1, "outer_planes_before_relaxing": "Si, Y at 1.2 Å, Si at 2.3 Å", "on_the_relaxed_bare_face": "each element's outermost atom lies at a depth of 0.0 Å for Si and 1.1 Å for Y", "note": "The lattice lengths are the unstrained crystal's, and the bare levels the strained film's.", "bare_work_function_eV": 4.62}, "fit": "8 cells of YSi₂(10-10) on 2 of Bi₂TeO₆(111), with [0001] along [10-1], in 128.5 Å² and 276 atoms; the film is strained by +4.0% and −4.5% in the plane and −0.6% along its normal", "values": {"electron_barrier_eV": 0.07, "hole_barrier_eV": 2.9, "work_of_separation_J_per_m2": 2.3, "shortest_distance_across_A": 1.64, "interface_dipole_eV": 0.85}, "standard_errors": {"work_of_separation_J_per_m2": 0.02, "electron_barrier_eV": 0.29, "hole_barrier_eV": 0.29, "interface_dipole_eV": 0.55, "shortest_distance_across_A": 0.01}, "definitions": {"electron_barrier_eV": "The substrate's conduction edge less the Fermi level.", "hole_barrier_eV": "The Fermi level less the substrate's valence edge.", "work_of_separation_J_per_m2": "The energy to part the interface into two relaxed slabs, with the film still strained.", "shortest_distance_across_A": "The shortest distance between an atom of the substrate and one of the film.", "interface_dipole_eV": "How far joining raises the film's levels against the substrate's, from where a common vacuum level puts them.", "standard_errors": "Rough allowances for tied endings, a field in a slab, charge in r²SCAN's bands or a semimetal's gap on the k-mesh. They aren't statistical, and leave out the method's own error."}, "search": ["the learned potential PET-MAD, with D3's dispersion, relaxed 32 placings of 2 pairs of endings, and has a work of separation of 2.51 J/m² for this one", "Bi₂TeO₆ ends, before relaxing and in one cell of its face, in O, Bi₂ at 0.5 Å, O₃ at 0.9 Å, Te₂O₄ at 1.8 Å (the cut goes through a plane of O₂, and leaves it partly filled, with O)", "YSi₂ ends, before relaxing and in one cell of its face, in Si, Y at 1.2 Å, Si at 2.3 Å"], "other_endings": ["in the same DFT with Bi₂TeO₆ ending in O, Bi₂ at 0.7 Å, O₃ at 1.1 Å, Te₂O₄ at 1.9 Å (the cut goes through a plane of O₂, and leaves it partly filled, with O), which ranks 0.02 J/m² behind: electron barrier 0.50 eV, hole barrier 2.47 eV, dipole −0.17 eV and work of separation 2.34 J/m², with a bare ionisation energy of 7.26 eV for Bi₂TeO₆ and Si–O nearest across (its joined cell's furthest atom, of Si, moved 2.25 Å; less sure, for a rearranged joined cell, the start of a reaction or of mixing and a slab that may have changed form)", "another pair of endings ties with the first, in this ranking or in the potential's alone, so its values could have come first"], "bonding": "shortest distance across 1.64 Å (Si–O, the film's atom first); contacts within 1.17 times their covalent radii and 0.7 Å of both atoms' shortest: Si–O 7.0 per nm² at 1.64–1.76 Å, Y–O 4.7 per nm² at 2.14–2.31 Å, Y–Bi 1.6 per nm² at 3.50–3.61 Å", "structure": {"cell_A": [[7.591, 0.0, 0.0], [-3.788, 16.922, 0.0], [0.0, 0.0, 46.08]], "symbols": "O Bi Bi O O O O O Te Te O O O O O Bi Bi O O Bi Bi O O O O O Te Te O O O O O Bi Bi O O Bi Bi O O O O O Te Te O O O O O Bi Bi O O Bi Bi O O O O O Te Te O O O O O Bi Bi O O Bi Bi O O O O O Te Te O O O O O Bi Bi O O Bi Bi O O O O O Te Te O O O O O Bi Bi O O Bi Bi O O O O O Te Te O O O O O Bi Bi O O Bi Bi O O O O O Te Te O O O O O Bi Bi O O Bi Bi O O O O O Te Te O O O O O Bi Bi O O Bi Bi O O O O O Te Te O O O O O Bi Bi O Si Y Si Si Y Si Si Y Si Si Y Si Si Y Si Si Y Si Si Y Si Si Y Si Si Y Si Si Y Si Si Y Si Si Y Si Si Y Si Si Y Si Si Y Si Si Y Si Si Y Si Si Y Si Si Y Si Si Y Si Si Y Si Si Y Si Si Y Si Si Y Si Si Y Si Si Y Si Si Y Si Si Y Si Si Y Si Si Y Si Si Y Si Si Y Si", "substrate_atoms": 180, "positions_from_the_learned_potential_A": [[2.41, 4.05, 6.89], [-0.1, 1.99, 7.2], [3.68, 2.0, 7.02], [5.73, 0.81, 7.22], [1.8, 0.8, 7.25], [1.57, 6.79, 7.79], [5.99, 6.9, 8.03], [3.85, 5.54, 8.82], [1.94, 5.05, 8.41], [5.71, 5.14, 8.51], [-0.04, 4.54, 8.2], [5.34, 3.48, 7.76], [1.98, 3.42, 9.4], [3.78, 1.24, 9.06], [-0.04, 1.17, 9.16], [0.11, 8.16, 9.12], [3.81, 8.38, 9.41], [1.66, 5.99, 10.16], [5.96, 4.87, 10.35], [3.7, 2.67, 10.9], [0.14, 2.72, 10.94], [1.93, 1.42, 11.16], [5.63, 1.4, 11.1], [5.35, 7.52, 11.23], [2.18, 7.76, 12.02], [-0.03, 6.38, 12.11], [5.67, 5.91, 12.1], [1.88, 5.91, 12.1], [3.78, 5.48, 12.2], [1.6, 4.07, 12.24], [5.95, 4.19, 12.78], [-0.02, 1.91, 13.02], [3.78, 1.87, 13.03], [5.64, 0.63, 13.28], [1.91, 0.64, 13.35], [5.68, 6.76, 13.85], [1.88, 5.9, 14.05], [-0.05, 3.56, 14.55], [3.82, 3.58, 14.62], [5.68, 2.33, 14.87], [1.88, 2.3, 14.88], [3.5, 0.01, 15.12], [0.26, 0.14, 15.66], [3.78, 7.19, 15.7], [1.89, 6.76, 15.8], [5.68, 6.76, 15.8], [-0.01, 6.33, 15.9], [5.4, 4.92, 15.94], [2.16, 5.05, 16.48], [3.78, 2.76, 16.72], [-0.01, 2.72, 16.73], [1.85, 1.48, 16.98], [5.72, 1.49, 17.05], [1.89, 7.61, 17.55], [5.69, 6.75, 17.75], [3.75, 4.41, 18.25], [0.03, 4.43, 18.32], [1.89, 3.18, 18.57], [5.69, 3.15, 18.58], [7.3, 0.86, 18.82], [4.07, 1.01, 19.43], [0.01, 8.07, 19.58], [5.69, 7.59, 19.52], [1.9, 7.59, 19.52], [3.79, 7.12, 19.62], [1.54, 5.75, 19.78], [5.99, 5.89, 20.33], [0.03, 3.58, 20.45], [3.8, 3.57, 20.51], [5.68, 2.3, 20.61], [1.96, 2.38, 20.7], [3.46, 16.89, 21.31], [2.14, 7.71, 21.55], [-0.03, 5.23, 21.98], [3.89, 5.25, 22.2], [5.74, 3.95, 22.36], [1.91, 3.97, 22.41], [3.21, 1.68, 22.92], [0.31, 1.75, 23.28], [5.56, 0.76, 23.27], [1.82, 8.43, 23.31], [3.69, 16.81, 23.25], [0.05, 7.65, 23.16], [5.32, 6.59, 23.41], [2.42, 6.86, 24.21], [3.98, 4.34, 24.39], [-0.01, 4.47, 24.44], [1.96, 2.98, 24.35], [5.83, 2.87, 24.35], [0.26, 16.61, 26.43], [0.52, 12.51, 6.89], [-1.99, 10.45, 7.2], [1.79, 10.46, 7.02], [3.84, 9.27, 7.22], [-0.1, 9.26, 7.25], [-0.32, 15.25, 7.79], [4.09, 15.36, 8.03], [1.96, 14.0, 8.82], [0.05, 13.51, 8.41], [3.82, 13.6, 8.51], [-1.93, 13.0, 8.2], [3.44, 11.94, 7.76], [0.09, 11.89, 9.4], [1.89, 9.7, 9.06], [-1.94, 9.63, 9.16], [-1.78, 16.62, 9.12], [1.92, 16.84, 9.41], [-0.23, 14.45, 10.16], [4.07, 13.33, 10.35], [1.8, 11.13, 10.9], [-1.75, 11.18, 10.94], [0.04, 9.88, 11.16], [3.74, 9.86, 11.1], [3.46, 15.98, 11.23], [0.29, 16.22, 12.02], [-1.92, 14.85, 12.11], [3.78, 14.37, 12.1], [-0.02, 14.37, 12.1], [1.88, 13.94, 12.2], [-0.29, 12.53, 12.24], [4.06, 12.66, 12.78], [-1.91, 10.37, 13.02], [1.88, 10.33, 13.03], [3.74, 9.09, 13.28], [0.02, 9.1, 13.35], [3.78, 15.22, 13.85], [-0.01, 14.36, 14.05], [-1.95, 12.02, 14.55], [1.92, 12.04, 14.62], [3.78, 10.79, 14.87], [-0.01, 10.76, 14.88], [1.61, 8.47, 15.12], [-1.63, 8.6, 15.66], [1.89, 15.65, 15.7], [-0.01, 15.22, 15.8], [3.79, 15.22, 15.8], [-1.91, 14.79, 15.9], [3.51, 13.38, 15.94], [0.27, 13.51, 16.48], [1.89, 11.22, 16.72], [-1.91, 11.18, 16.73], [-0.04, 9.94, 16.98], [3.82, 9.96, 17.05], [-0.0, 16.08, 17.55], [3.79, 15.21, 17.75], [1.86, 12.87, 18.25], [-1.86, 12.89, 18.32], [-0.0, 11.65, 18.57], [3.79, 11.61, 18.58], [5.41, 9.32, 18.82], [2.18, 9.47, 19.4], [-1.91, 16.55, 19.6], [3.79, 16.05, 19.5], [-0.01, 16.06, 19.51], [1.88, 15.56, 19.51], [-0.35, 14.22, 19.76], [4.14, 14.33, 20.25], [-1.93, 12.01, 20.43], [1.9, 11.97, 20.38], [3.74, 10.7, 20.57], [0.06, 10.8, 20.66], [5.59, 8.57, 21.37], [0.27, 16.1, 21.56], [-2.03, 13.49, 21.97], [1.87, 13.81, 21.78], [3.55, 12.49, 22.35], [0.12, 12.57, 22.16], [1.15, 10.16, 22.85], [-1.87, 11.42, 23.33], [3.61, 9.23, 23.32], [-0.11, 16.79, 23.32], [-1.81, 8.37, 23.3], [-2.03, 16.24, 22.95], [3.99, 13.87, 24.89], [1.51, 14.21, 23.95], [2.01, 12.57, 25.87], [-1.51, 12.73, 25.84], [0.04, 11.72, 24.34], [3.83, 11.31, 24.3], [1.46, 9.03, 25.3], [0.29, 7.46, 39.19], [2.19, 9.57, 38.12], [0.29, 11.69, 36.9], [0.29, 9.57, 35.75], [2.19, 11.69, 34.54], [0.29, 9.58, 33.41], [0.29, 7.46, 32.27], [2.17, 9.56, 31.13], [0.29, 11.65, 29.93], [0.34, 9.42, 28.63], [2.2, 11.54, 27.72], [0.03, 9.36, 26.22], [0.29, 3.23, 39.19], [2.19, 5.34, 38.12], [0.29, 7.46, 36.9], [0.29, 5.34, 35.75], [2.19, 7.46, 34.54], [0.29, 5.35, 33.41], [0.29, 3.23, 32.27], [2.17, 5.38, 31.16], [0.37, 7.41, 29.88], [0.35, 5.39, 28.63], [2.22, 7.13, 26.44], [0.06, 5.12, 26.03], [-3.5, 15.92, 39.19], [2.18, 1.11, 38.12], [0.29, 3.23, 36.9], [0.29, 1.11, 35.75], [2.18, 3.23, 34.54], [0.29, 1.12, 33.41], [-3.5, 15.92, 32.27], [2.17, 1.12, 31.15], [0.29, 3.34, 29.96], [0.24, 1.15, 28.89], [2.11, 3.28, 27.71], [0.22, 1.13, 26.57], [4.09, 11.69, 39.19], [-1.61, 13.81, 38.12], [-3.5, 15.92, 36.9], [4.09, 13.8, 35.75], [-1.61, 15.92, 34.54], [4.09, 13.81, 33.41], [4.09, 11.69, 32.27], [-1.6, 13.81, 31.1], [-3.53, 15.86, 29.91], [4.14, 13.79, 28.59], [-1.54, 16.17, 27.71], [-2.38, 14.11, 26.0], [4.08, 7.46, 39.19], [-1.61, 9.57, 38.12], [4.09, 11.69, 36.9], [4.09, 9.57, 35.75], [-1.61, 11.69, 34.54], [4.09, 9.58, 33.41], [4.08, 7.46, 32.27], [-1.58, 9.54, 31.11], [4.13, 11.71, 29.93], [4.04, 9.51, 28.87], [-1.56, 11.51, 27.7], [4.26, 9.44, 26.62], [4.08, 3.23, 39.19], [5.98, 5.34, 38.12], [4.08, 7.46, 36.9], [4.09, 5.34, 35.75], [-1.61, 7.46, 34.54], [4.08, 5.35, 33.41], [4.08, 3.23, 32.27], [5.99, 5.4, 31.1], [4.02, 7.39, 29.92], [3.96, 5.4, 28.61], [5.95, 7.23, 27.5], [4.15, 4.97, 26.06], [0.29, 15.92, 39.19], [5.98, 1.11, 38.12], [4.08, 3.23, 36.9], [4.08, 1.11, 35.75], [5.98, 3.23, 34.54], [4.08, 1.12, 33.41], [0.29, 15.92, 32.27], [5.98, 1.13, 31.17], [4.05, 3.42, 29.96], [4.08, 1.31, 28.95], [5.99, 3.29, 27.8], [4.05, 1.37, 26.56], [0.29, 11.69, 39.19], [2.19, 13.81, 38.12], [0.29, 15.92, 36.9], [0.29, 13.8, 35.75], [2.19, 15.92, 34.54], [0.29, 13.81, 33.41], [0.29, 11.69, 32.27], [2.19, 13.78, 31.08], [0.3, 15.89, 29.93], [0.29, 13.76, 28.76], [2.09, 16.03, 27.62], [2.34, 14.14, 25.37]], "relaxed_positions_A": [[2.41, 4.05, 6.89], [-0.1, 1.99, 7.2], [3.68, 2.0, 7.02], [5.73, 0.81, 7.22], [1.8, 0.8, 7.25], [1.57, 6.79, 7.79], [5.99, 6.9, 8.03], [3.85, 5.54, 8.82], [1.94, 5.05, 8.41], [5.71, 5.14, 8.51], [-0.04, 4.54, 8.2], [5.34, 3.48, 7.76], [1.98, 3.42, 9.4], [3.78, 1.24, 9.06], [-0.04, 1.17, 9.16], [0.11, 8.16, 9.12], [3.81, 8.38, 9.41], [1.66, 5.99, 10.16], [5.96, 4.87, 10.35], [3.7, 2.67, 10.9], [0.14, 2.72, 10.94], [1.93, 1.42, 11.16], [5.63, 1.4, 11.1], [5.35, 7.52, 11.23], [2.18, 7.76, 12.02], [-0.03, 6.38, 12.11], [5.67, 5.91, 12.1], [1.88, 5.91, 12.1], [3.78, 5.48, 12.2], [1.6, 4.07, 12.24], [5.95, 4.19, 12.78], [-0.02, 1.91, 13.02], [3.78, 1.87, 13.03], [5.64, 0.63, 13.28], [1.91, 0.64, 13.35], [5.68, 6.76, 13.85], [1.88, 5.9, 14.05], [-0.05, 3.56, 14.55], [3.82, 3.58, 14.62], [5.68, 2.33, 14.87], [1.88, 2.3, 14.88], [3.5, 0.01, 15.12], [0.26, 0.14, 15.66], [3.78, 7.19, 15.7], [1.89, 6.76, 15.8], [5.68, 6.76, 15.8], [-0.01, 6.33, 15.9], [5.4, 4.92, 15.94], [2.16, 5.05, 16.48], [3.78, 2.76, 16.72], [-0.01, 2.72, 16.73], [1.85, 1.48, 16.98], [5.72, 1.49, 17.05], [1.89, 7.61, 17.55], [5.69, 6.75, 17.75], [3.75, 4.41, 18.25], [0.03, 4.43, 18.32], [1.89, 3.18, 18.57], [5.69, 3.15, 18.58], [7.3, 0.86, 18.82], [4.09, 1.01, 19.37], [0.12, 8.28, 19.5], [5.7, 7.61, 19.54], [1.9, 7.64, 19.53], [3.67, 6.96, 19.59], [1.32, 5.86, 19.86], [5.77, 5.4, 20.39], [0.07, 3.51, 20.41], [3.76, 3.51, 20.44], [5.68, 2.26, 20.59], [1.95, 2.34, 20.74], [3.57, 16.91, 21.32], [2.2, 7.9, 21.52], [-0.12, 5.23, 21.86], [4.05, 5.29, 21.85], [5.71, 3.84, 22.41], [1.87, 3.94, 22.35], [3.23, 1.72, 22.96], [0.33, 1.76, 23.37], [5.58, 0.78, 23.18], [1.84, 8.45, 23.33], [3.7, 16.83, 23.26], [0.09, 7.7, 23.15], [5.37, 6.68, 23.04], [2.45, 6.9, 24.19], [4.1, 4.34, 24.54], [-0.06, 4.46, 24.5], [1.99, 3.13, 24.3], [5.85, 2.85, 24.35], [0.29, 16.57, 26.57], [0.52, 12.51, 6.89], [-1.99, 10.45, 7.2], [1.79, 10.46, 7.02], [3.84, 9.27, 7.22], [-0.1, 9.26, 7.25], [-0.32, 15.25, 7.79], [4.09, 15.36, 8.03], [1.96, 14.0, 8.82], [0.05, 13.51, 8.41], [3.82, 13.6, 8.51], [-1.93, 13.0, 8.2], [3.44, 11.94, 7.76], [0.09, 11.89, 9.4], [1.89, 9.7, 9.06], [-1.94, 9.63, 9.16], [-1.78, 16.62, 9.12], [1.92, 16.84, 9.41], [-0.23, 14.45, 10.16], [4.07, 13.33, 10.35], [1.8, 11.13, 10.9], [-1.75, 11.18, 10.94], [0.04, 9.88, 11.16], [3.74, 9.86, 11.1], [3.46, 15.98, 11.23], [0.29, 16.22, 12.02], [-1.92, 14.85, 12.11], [3.78, 14.37, 12.1], [-0.02, 14.37, 12.1], [1.88, 13.94, 12.2], [-0.29, 12.53, 12.24], [4.06, 12.66, 12.78], [-1.91, 10.37, 13.02], [1.88, 10.33, 13.03], [3.74, 9.09, 13.28], [0.02, 9.1, 13.35], [3.78, 15.22, 13.85], [-0.01, 14.36, 14.05], [-1.95, 12.02, 14.55], [1.92, 12.04, 14.62], [3.78, 10.79, 14.87], [-0.01, 10.76, 14.88], [1.61, 8.47, 15.12], [-1.63, 8.6, 15.66], [1.89, 15.65, 15.7], [-0.01, 15.22, 15.8], [3.79, 15.22, 15.8], [-1.91, 14.79, 15.9], [3.51, 13.38, 15.94], [0.27, 13.51, 16.48], [1.89, 11.22, 16.72], [-1.91, 11.18, 16.73], [-0.04, 9.94, 16.98], [3.82, 9.96, 17.05], [-0.0, 16.08, 17.55], [3.79, 15.21, 17.75], [1.86, 12.87, 18.25], [-1.86, 12.89, 18.32], [-0.0, 11.65, 18.57], [3.79, 11.61, 18.58], [5.41, 9.32, 18.82], [2.38, 9.45, 19.27], [-1.91, 16.53, 19.54], [3.8, 16.05, 19.52], [-0.0, 16.06, 19.53], [1.91, 15.57, 19.56], [-0.33, 14.19, 19.76], [4.16, 14.32, 20.26], [-1.91, 12.01, 20.44], [1.93, 12.01, 20.38], [3.76, 10.68, 20.58], [0.05, 10.81, 20.72], [5.81, 9.13, 21.64], [0.18, 16.12, 21.6], [-2.02, 13.5, 21.98], [1.85, 13.81, 21.8], [3.56, 12.53, 22.39], [0.13, 12.57, 22.19], [1.19, 10.21, 22.94], [-1.89, 11.52, 23.46], [3.62, 9.24, 23.37], [-0.08, 16.85, 23.37], [-1.76, 8.44, 23.37], [-2.01, 16.26, 23.13], [4.0, 13.85, 24.99], [1.54, 14.26, 24.01], [2.01, 12.55, 25.91], [-1.47, 12.75, 25.97], [0.04, 11.75, 24.45], [3.76, 11.33, 24.3], [1.43, 8.98, 25.34], [0.32, 7.5, 39.28], [2.22, 9.62, 38.21], [0.32, 11.74, 36.99], [0.32, 9.62, 35.83], [2.22, 11.74, 34.63], [0.32, 9.62, 33.5], [0.32, 7.51, 32.36], [2.21, 9.59, 31.25], [0.33, 11.63, 30.04], [0.46, 9.46, 28.72], [2.24, 11.64, 27.83], [0.09, 9.4, 26.33], [0.32, 3.27, 39.28], [2.22, 5.39, 38.21], [0.32, 7.5, 36.99], [0.32, 5.39, 35.83], [2.22, 7.51, 34.63], [0.32, 5.39, 33.5], [0.32, 3.28, 32.36], [2.2, 5.4, 31.25], [0.42, 7.41, 29.99], [0.42, 5.43, 28.57], [2.24, 7.09, 26.4], [-0.06, 5.14, 26.06], [-3.47, 15.97, 39.28], [2.21, 1.16, 38.21], [0.32, 3.27, 36.99], [0.32, 1.16, 35.83], [2.21, 3.28, 34.63], [0.32, 1.16, 33.5], [-3.47, 15.97, 32.36], [2.19, 1.18, 31.27], [0.32, 3.42, 30.04], [0.28, 1.19, 29.02], [2.16, 3.22, 27.8], [0.25, 1.15, 26.7], [4.12, 11.74, 39.28], [-1.58, 13.85, 38.21], [-3.47, 15.97, 36.99], [4.12, 13.85, 35.83], [-1.58, 15.97, 34.63], [4.12, 13.85, 33.5], [4.12, 11.74, 32.36], [-1.57, 13.83, 31.22], [-3.5, 15.87, 30.02], [4.17, 13.77, 28.72], [-1.53, 16.17, 27.84], [-2.35, 14.14, 26.05], [4.11, 7.5, 39.28], [-1.58, 9.62, 38.21], [4.12, 11.74, 36.99], [4.12, 9.62, 35.83], [-1.58, 11.74, 34.63], [4.11, 9.62, 33.5], [4.11, 7.51, 32.36], [-1.56, 9.56, 31.24], [4.16, 11.68, 30.04], [4.04, 9.5, 28.96], [-1.53, 11.52, 27.8], [4.27, 9.48, 26.69], [4.11, 3.27, 39.28], [6.01, 5.39, 38.21], [4.11, 7.5, 36.99], [4.11, 5.39, 35.83], [-1.58, 7.51, 34.63], [4.11, 5.39, 33.5], [4.11, 3.28, 32.36], [6.02, 5.43, 31.2], [4.0, 7.38, 30.0], [3.97, 5.43, 28.53], [6.0, 7.38, 27.73], [4.34, 5.03, 26.08], [0.32, 15.97, 39.28], [6.01, 1.16, 38.21], [4.11, 3.27, 36.99], [4.11, 1.16, 35.83], [6.01, 3.28, 34.63], [4.11, 1.16, 33.5], [0.32, 15.97, 32.36], [6.01, 1.18, 31.29], [4.07, 3.48, 30.03], [4.11, 1.34, 29.06], [6.02, 3.25, 27.93], [4.09, 1.34, 26.64], [0.32, 11.74, 39.28], [2.22, 13.85, 38.21], [0.32, 15.97, 36.99], [0.32, 13.85, 35.83], [2.22, 15.97, 34.63], [0.32, 13.85, 33.5], [0.32, 11.74, 32.36], [2.23, 13.79, 31.2], [0.33, 15.89, 30.03], [0.31, 13.74, 28.89], [2.13, 16.02, 27.71], [2.33, 14.14, 25.44]], "largest_force_eV_per_A": 0.069}, "notes_on_the_results": {"warnings": ["Bi₂TeO₆'s bare levels, and so the dipole, are those of its partly filled plane, and may be far from a real surface's. So may the line-up, where the crystals hardly bond.", "The Fermi level has reached r²SCAN's own conduction band, whose carriers hold it back, so the barriers are less sure. The edges are read just behind the relaxed atoms.", "The joined cell has rearranged, moving an atom of O in Bi₂TeO₆ by 2.1 Å and an atom of Si in YSi₂ by 2.3 Å, and another search could end elsewhere.", "The crystals have begun to react or mix, and the values include that. These atoms have lost at least half of their shortest bonds to their own crystal, and are bonded to the other: 3 O of Bi₂TeO₆ (from Te to Si) and 1 O of Bi₂TeO₆ (from Bi to Si)."]}, "run_times": ["structure search with the learned potential PET-MAD and D3 (276 atoms): 1,759 s on 16 vCPUs (AMD EPYC).", "r²SCAN+rVV10 potentials and edges of a bulk crystal in our DFT code (18 atoms): 8 s on 16 vCPUs (AMD EPYC).", "HSE06 band edges of a bulk crystal in our DFT code (18 atoms): 26 s on 16 vCPUs (Intel Xeon).", "r²SCAN+rVV10 relaxation of a slab in our DFT code, 5 runs (96 to 276 atoms): 45 to 1,490 s each on 16 vCPUs (AMD EPYC, Intel Xeon).", "r²SCAN+rVV10 single point of a slab in our DFT code, 2 runs (276 atoms): 238 to 467 s each on 60 vCPUs (AMD EPYC, Intel Xeon).", "r²SCAN+rVV10 single point of a slab in our DFT code, 3 runs (96 to 180 atoms): 169 to 250 s each on 16 vCPUs (Intel Xeon)."]}